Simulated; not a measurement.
{"subject": "Diffusion of Si along the Σ11 (332)[1-10] symmetric tilt boundary of Mo (bcc)", "series": ["Solutes and the host's own atoms diffusing along the Σ11 (332)[1-10] symmetric tilt boundary of Mo (bcc), in which the moving element changes", "Diffusion of Si along grain boundaries of Mo (bcc), in which the boundary changes", "Diffusion of Si along the Σ11 (332)[1-10] symmetric tilt boundary of metals, in which the host changes"], "method": "Plane-wave PAW r²SCAN, at a cutoff of 450 eV, with no spin–orbit coupling, zero-point energy, tunnelling or entropy. The periodic cell has 152 sites and one defect, 10.3 Å from its images. Its size is fixed, as are the atoms at its second boundary, 13.0 Å away. The perfect crystal's cell has 128 sites, and meshes that are about as dense. A learned potential proposed the defect's forms and the hops between them, some of several atoms at once, within about 4.5 Å of the boundary. An optimiser of ours then relaxed on r²SCAN's forces the forms that might be lowest, and the forms and saddles of the lowest routes, aiming at 0.03 eV/Å, on 4 k-points and with a Gaussian smearing of 0.25 eV. Those runs had no spin. It passed by those of the host's hops that the potential, corrected by the case's DFT results, put about 0.3 eV or more under their route's top. Hops in which atoms pass from site to site in a ring round the cell were left out. Each relaxed hop was traced from end to end, in steps that move no atom by more than about 1 Å, so a short one may have no points but its ends and its top. No frequencies were calculated. Each energy is a single point on 24 k-points, with a search for lower electronic states, extrapolated from a smearing of 0.15 eV. There the program solves a few k-points and interpolates to the rest, and the search's trials take a coarser mesh. The other methods are such single points on r²SCAN's deciding structures, on 24 k-points, scaled to their own volume of Mo: PBEsol (300 eV, lengths × 0.9932) and RPBE (300 eV, lengths × 1.008). Lengths, charges and moments are r²SCAN's. A route is a chain of hops that carries Si on without end, at least partly along the named direction, and its migration barrier is its highest point over that defect's lowest form. A guest and its vacancy or extra atom travel together, within about half the cell's width, so routes on which they part are left out. Each activation energy counts from the lowest state in its own cell, so where the boundary binds the mover it can have a higher one than the crystal and still carry more. An activation energy adds the cost of forming that defect from the lowest state of Si in the same cell, with the host's atoms taken from or given to the perfect crystal.", "known_errors": "In random cases without a gap, a second search, twice as hard and on another potential, changed the easiest direction's value by 0.03 eV on average (2% of the mean value), and by over 0.1 eV in 4 of 32, and the other direction's by 0.02 eV on average (1% of the mean value), and by over 0.1 eV in 3 of 32. In tests, mostly of metals' grain boundaries, a new search in a cell of about twice the area changed the easiest direction's value by 0.15 eV on average (8% of the mean value), and by over 0.1 eV in 7 of 12, and the other direction's by 0.13 eV on average (6% of the mean value), and by over 0.1 eV in 3 of 11. One ordered boundary or interface at 0 K isn't a real one, which is more disordered and has many routes.", "lab_check": "This sort missed its lab check, of activation energies in metals. Differences between guests in one metal were off by 0.41 eV, or 148% of their measured size. Differences between metals' self-diffusion were off by 0.50 eV, or 54% of their measured size. Most guests' measurements are of the triple product, which includes segregation, and were compared with the route's top over the guest in the perfect crystal. The median of three of our higher-energy boundaries stood for a polycrystal. Each was taken in its easiest direction, though a real polycrystal needs the harder ones too.", "clean_boundary": {"method": "r²SCAN", "crystal": "bcc", "sigma": 11, "disorientation_deg": 50.48, "energy_J_m2": 1.934, "excess_volume_A": 0.22, "work_of_separation_J_m2": 4.58, "roomiest_hole_radius_A": 2.0, "roomiest_hole_radius_in_the_bulk_A": 1.76, "repeat_in_coincidence_cells": 1, "found_by": "A search of 5,443 trials on interatomic potentials, ranked by the learned PET-MAD, varied the grains' slide, the boundary's number of atoms and its repeat, at the crystal's composition. r²SCAN relaxed the lowest candidates, and this is the lowest of those that ended soundly, or the simplest that ties with it. Another form lies within 3% of its energy."}, "in_the_perfect_crystal": [{"defect": "Si on a site", "searched": {"PET-MAD": {"starts": 5, "forms": 1}, "r²SCAN": {"forms": 1}}, "forms": [{"form": "A", "Si": {"neighbours_A": {"Mo": [2.73, 2.74, 2.74, 2.74, 2.74, 2.74, 2.74, 2.74, 3.11, 3.11, 3.11, 3.11, 3.11, 3.11]}, "next_atom_beyond_those_A": 4.46, "Voronoi_volume_A3": 15.6, "from_the_nearest_Mo_site_A": 0.0, "Bader_charge_e": -0.56}, "over_the_lowest_form_eV": {"r²SCAN": 0.0}}], "lowest_form_over_the_lowest_state_of_Si_here_eV": {"r²SCAN": 0.0, "PBEsol": 0.0, "RPBE": 0.0}}, {"defect": "Si in place of Mo, with one Mo vacancy", "searched": {"PET-MAD": {"starts": 25, "forms": 6, "paths": 15}, "r²SCAN": {"forms": 2, "paths": 2}}, "forms": [{"form": "A", "Si": {"neighbours_A": {"Mo": [2.7, 2.7, 2.7, 2.76, 2.76, 2.76, 2.83, 3.02, 3.02, 3.02, 3.18, 3.18, 3.18]}, "next_atom_beyond_those_A": 4.35, "Voronoi_volume_A3": 17.2, "from_the_nearest_Mo_site_A": 0.11, "Bader_charge_e": -0.55}, "emptiest_Mo_site_before_it_was_emptied": {"neighbours_A": {"Mo": [2.73, 2.73, 2.73, 2.73, 2.73, 2.73, 2.73, 2.73, 3.15, 3.15, 3.15, 3.15, 3.15, 3.15]}, "next_atom_beyond_those_A": 4.46, "Voronoi_volume_A3": 15.6}, "nearest_atom_to_that_site_now_A": 2.62, "Si_to_that_A": 2.62, "over_the_lowest_form_eV": {"r²SCAN": 0.0}}, {"form": "B", "Si": {"neighbours_A": {"Mo": [2.72, 2.72, 2.72, 2.72, 2.74, 2.74, 2.74, 2.74, 3.1, 3.1, 3.1, 3.1, 3.13]}, "next_atom_beyond_those_A": 4.42, "Voronoi_volume_A3": 15.8, "from_the_nearest_Mo_site_A": 0.01, "Bader_charge_e": -0.62}, "emptiest_Mo_site_before_it_was_emptied": {"neighbours_A": {"Mo": [2.73, 2.73, 2.73, 2.73, 2.73, 2.73, 2.73, 2.73, 3.15, 3.15, 3.15, 3.15, 3.15, 3.15]}, "next_atom_beyond_those_A": 4.46, "Voronoi_volume_A3": 15.6}, "nearest_atom_to_that_site_now_A": 2.71, "Si_to_that_A": 3.14, "over_the_lowest_form_eV": {"r²SCAN": 0.19}}], "lowest_form_over_the_lowest_state_of_Si_here_eV": {"r²SCAN": 2.87, "PBEsol": 2.83, "RPBE": 2.6}, "main_hops": [{"hop": 1, "between_forms": ["A", "A"], "atoms_that_move_A": [["Si", 2.51]], "Si_at_the_top": {"neighbours_A": {"Mo": [2.61, 2.61, 2.61, 2.61, 2.61, 2.61]}, "next_atom_beyond_those_A": 3.41, "Voronoi_volume_A3": 18.9, "Bader_charge_e": -0.37}, "top_over_its_two_ends_eV": {"r²SCAN": [0.58, 0.58]}, "top_over_the_lowest_form_eV": {"r²SCAN": 0.58}}, {"hop": 2, "between_forms": ["A", "B"], "atoms_that_move_A": [["Mo", 2.66]], "Mo_at_the_top": {"neighbours_A": {"Mo": [2.62, 2.62, 2.69, 2.72, 2.72], "Si": [2.66]}, "next_atom_beyond_those_A": 3.2, "Voronoi_volume_A3": 19.2, "Bader_charge_e": 0.17}, "top_over_its_two_ends_eV": {"r²SCAN": [1.37, 1.17]}, "top_over_the_lowest_form_eV": {"r²SCAN": 1.37}}], "lowest_route_in_any_direction": {"hops_in_a_repeat": 5, "repeat_A": 2.74, "highest_hop": 2, "migration_barrier_eV": {"r²SCAN": 1.37, "PBEsol": 1.24, "RPBE": 1.19}}}, {"defect": "Si as an interstitial, or on a site beside an interstitial Mo atom", "not_calculated": "The learned potential put this defect's forms, and any routes that it found, over 1 eV above another's."}], "at_the_boundary": [{"defect": "Si on a site", "searched": {"PET-MAD": {"starts": 23, "forms": 10}, "r²SCAN": {"forms": 1}}, "forms": [{"form": "A", "Si": {"height_A": 0.66, "neighbours_A": {"Mo": [2.5, 2.55, 2.59, 2.69, 2.69, 2.72, 2.89, 2.89, 2.91, 2.92, 3.07, 3.22]}, "next_atom_beyond_those_A": 4.21, "Voronoi_volume_A3": 15.0, "from_the_nearest_Mo_site_A": 0.16, "Bader_charge_e": -0.65}, "over_the_lowest_form_eV": {"r²SCAN": 0.0}}], "lowest_form_over_the_lowest_state_of_Si_here_eV": {"r²SCAN": 0.0, "PBEsol": 0.0, "RPBE": 0.0}}, {"defect": "Si in place of Mo, with one Mo vacancy", "searched": {"PET-MAD": {"starts": 188, "forms": 177, "paths": 867}, "r²SCAN": {"forms": 20, "paths": 19, "further_tops_looked_at": 50}}, "forms": [{"form": "A", "Si": {"height_A": 0.68, "neighbours_A": {"Mo": [2.47, 2.51, 2.54, 2.67, 2.68, 2.69, 2.86, 2.87, 2.89, 2.89, 3.13]}, "next_atom_beyond_those_A": 4.16, "Voronoi_volume_A3": 14.8, "from_the_nearest_Mo_site_A": 0.21, "Bader_charge_e": -0.68}, "emptiest_Mo_site_before_it_was_emptied": {"height_A": 0.65, "neighbours_A": {"Mo": [2.53, 2.55, 2.66, 2.66, 2.66, 2.92, 2.92, 3.0, 3.0, 3.01, 3.01, 3.11]}, "next_atom_beyond_those_A": 4.18, "Voronoi_volume_A3": 15.6}, "nearest_atom_to_that_site_now_A": 2.22, "Si_to_that_A": 3.12, "over_the_lowest_form_eV": {"r²SCAN": 0.0}}, {"form": "B", "Si": {"height_A": 0.67, "neighbours_A": {"Mo": [2.48, 2.49, 2.59, 2.61, 2.69, 2.7, 2.86, 2.87, 2.89, 2.89, 3.03]}, "next_atom_beyond_those_A": 4.15, "Voronoi_volume_A3": 14.7, "from_the_nearest_Mo_site_A": 0.23, "Bader_charge_e": -0.68}, "emptiest_Mo_site_before_it_was_emptied": {"height_A": 1.87, "neighbours_A": {"Mo": [2.53, 2.66, 2.67, 2.68, 2.71, 2.71, 2.81, 2.81, 3.09, 3.09, 3.11, 3.15]}, "next_atom_beyond_those_A": 3.78, "Voronoi_volume_A3": 15.5}, "nearest_atom_to_that_site_now_A": 2.04, "Si_to_that_A": 3.32, "over_the_lowest_form_eV": {"r²SCAN": 0.13}}, {"form": "C", "Si": {"height_A": 2.03, "neighbours_A": {"Mo": [2.46, 2.52, 2.54, 2.66, 2.67, 2.8, 2.85, 2.85, 2.9, 2.91, 3.16]}, "next_atom_beyond_those_A": 4.1, "Voronoi_volume_A3": 15.0, "from_the_nearest_Mo_site_A": 0.37, "Bader_charge_e": -0.65}, "emptiest_Mo_site_before_it_was_emptied": {"height_A": 0.65, "neighbours_A": {"Mo": [2.53, 2.55, 2.66, 2.66, 2.66, 2.92, 2.92, 3.0, 3.0, 3.01, 3.01, 3.11]}, "next_atom_beyond_those_A": 4.18, "Voronoi_volume_A3": 15.6}, "nearest_atom_to_that_site_now_A": 2.32, "Si_to_that_A": 3.03, "over_the_lowest_form_eV": {"r²SCAN": 0.29}}, {"form": "D", "Si": {"height_A": 0.67, "neighbours_A": {"Mo": [2.5, 2.51, 2.6, 2.65, 2.65, 2.66, 2.88, 2.88, 2.89, 2.9, 3.12, 3.24]}, "next_atom_beyond_those_A": 4.18, "Voronoi_volume_A3": 14.7, "from_the_nearest_Mo_site_A": 0.2, "Bader_charge_e": -0.61}, "emptiest_Mo_site_before_it_was_emptied": {"height_A": 1.87, "neighbours_A": {"Mo": [2.53, 2.66, 2.67, 2.68, 2.71, 2.71, 2.81, 2.81, 3.09, 3.09, 3.11, 3.15]}, "next_atom_beyond_those_A": 3.78, "Voronoi_volume_A3": 15.5}, "nearest_atom_to_that_site_now_A": 2.11, "Si_to_that_A": 5.09, "over_the_lowest_form_eV": {"r²SCAN": 0.64}}, {"form": "E", "Si": {"height_A": 0.61, "neighbours_A": {"Mo": [2.46, 2.55, 2.57, 2.6, 2.75, 2.75, 2.82, 2.82, 2.89, 2.89, 3.18]}, "next_atom_beyond_those_A": 4.12, "Voronoi_volume_A3": 14.9, "from_the_nearest_Mo_site_A": 0.28, "Bader_charge_e": -0.64}, "emptiest_Mo_site_before_it_was_emptied": {"height_A": 1.87, "neighbours_A": {"Mo": [2.53, 2.66, 2.67, 2.68, 2.71, 2.71, 2.81, 2.81, 3.09, 3.09, 3.11, 3.15]}, "next_atom_beyond_those_A": 3.78, "Voronoi_volume_A3": 15.5}, "nearest_atom_to_that_site_now_A": 1.62, "Si_to_that_A": 2.53, "host_atoms_well_off_their_sites": 1, "over_the_lowest_form_eV": {"r²SCAN": 0.73}}, {"form": "F", "Si": {"height_A": 1.88, "neighbours_A": {"Mo": [2.6, 2.63, 2.67, 2.73, 2.73, 2.74, 2.74, 2.97, 2.97, 2.97, 3.21]}, "next_atom_beyond_those_A": 3.87, "Voronoi_volume_A3": 17.2, "from_the_nearest_Mo_site_A": 0.15, "Bader_charge_e": -0.6}, "emptiest_Mo_site_before_it_was_emptied": {"height_A": 0.65, "neighbours_A": {"Mo": [2.53, 2.55, 2.66, 2.66, 2.66, 2.92, 2.92, 3.0, 3.0, 3.01, 3.01, 3.11]}, "next_atom_beyond_those_A": 4.18, "Voronoi_volume_A3": 15.6}, "nearest_atom_to_that_site_now_A": 2.43, "Si_to_that_A": 2.53, "over_the_lowest_form_eV": {"r²SCAN": 1.04}}, {"form": "G", "Si": {"height_A": 2.42, "neighbours_A": {"Mo": [2.7, 2.7, 2.72, 2.75, 2.75, 2.81, 2.89, 2.96, 3.07, 3.13, 3.23]}, "next_atom_beyond_those_A": 3.45, "Voronoi_volume_A3": 18.2, "from_the_nearest_Mo_site_A": 0.05, "Bader_charge_e": -0.52}, "emptiest_Mo_site_before_it_was_emptied": {"height_A": 1.87, "neighbours_A": {"Mo": [2.53, 2.66, 2.67, 2.68, 2.71, 2.71, 2.81, 2.81, 3.09, 3.09, 3.11, 3.15]}, "next_atom_beyond_those_A": 3.78, "Voronoi_volume_A3": 15.5}, "nearest_atom_to_that_site_now_A": 2.21, "Si_to_that_A": 2.67, "over_the_lowest_form_eV": {"r²SCAN": 1.26}}, {"form": "H", "Si": {"height_A": 2.04, "neighbours_A": {"Mo": [2.52, 2.55, 2.59, 2.68, 2.73, 2.74, 2.84, 2.92, 3.02, 3.08, 3.13]}, "next_atom_beyond_those_A": 4.04, "Voronoi_volume_A3": 16.8, "from_the_nearest_Mo_site_A": 0.23, "Bader_charge_e": -0.6}, "emptiest_Mo_site_before_it_was_emptied": {"height_A": 2.46, "neighbours_A": {"Mo": [2.71, 2.71, 2.72, 2.73, 2.74, 2.74, 2.78, 3.01, 3.01, 3.15, 3.16, 3.16, 3.25, 3.43]}, "next_atom_beyond_those_A": 4.18, "Voronoi_volume_A3": 16.5}, "nearest_atom_to_that_site_now_A": 2.68, "Si_to_that_A": 2.73, "over_the_lowest_form_eV": {"r²SCAN": 1.36}}, {"form": "I", "Si": {"height_A": 0.67, "neighbours_A": {"Mo": [2.52, 2.52, 2.61, 2.61, 2.67, 2.67, 2.87, 2.88, 2.89, 2.91, 3.13]}, "next_atom_beyond_those_A": 3.36, "Voronoi_volume_A3": 14.8, "from_the_nearest_Mo_site_A": 0.24, "Bader_charge_e": -0.63}, "emptiest_Mo_site_before_it_was_emptied": {"height_A": 2.46, "neighbours_A": {"Mo": [2.71, 2.71, 2.72, 2.73, 2.74, 2.74, 2.78, 3.01, 3.01, 3.15, 3.16, 3.16, 3.25, 3.43]}, "next_atom_beyond_those_A": 4.18, "Voronoi_volume_A3": 16.5}, "nearest_atom_to_that_site_now_A": 2.54, "Si_to_that_A": 5.37, "over_the_lowest_form_eV": {"r²SCAN": 1.44}}], "lowest_form_over_the_lowest_state_of_Si_here_eV": {"r²SCAN": 1.26, "PBEsol": 1.31, "RPBE": 1.19}, "main_hops": [{"hop": 1, "between_forms": ["H", "G"], "atoms_that_move_A": [["Si", 2.69]], "Si_at_the_top": {"height_A": 2.01, "neighbours_A": {"Mo": [2.56, 2.58, 2.62, 2.64, 2.71, 2.83, 3.08]}, "next_atom_beyond_those_A": 3.22, "Voronoi_volume_A3": 19.2, "Bader_charge_e": -0.48}, "top_over_its_two_ends_eV": {"r²SCAN": [0.22, 0.33]}, "top_over_the_lowest_form_eV": {"r²SCAN": 1.58}}, {"hop": 2, "between_forms": ["C", "one that isn't listed"], "atoms_that_move_A": [["Si", 2.85]], "Si_at_the_top": {"height_A": 1.37, "neighbours_A": {"Mo": [2.41, 2.52, 2.52, 2.57]}, "next_atom_beyond_those_A": 3.07, "Voronoi_volume_A3": 18.3, "Bader_charge_e": -0.31}, "top_over_the_lowest_form_eV": {"r²SCAN": 1.67}}, {"hop": 3, "between_forms": ["F", "E"], "atoms_that_move_A": [["Si", 2.52], ["Mo", 0.88]], "Si_at_the_top": {"height_A": 0.64, "neighbours_A": {"Mo": [2.53, 2.61, 2.62, 2.68, 2.93, 2.93, 3.16, 3.17]}, "next_atom_beyond_those_A": 3.26, "Voronoi_volume_A3": 19.0, "Bader_charge_e": -0.42}, "top_over_its_two_ends_eV": {"r²SCAN": [0.66, 0.97]}, "top_over_the_lowest_form_eV": {"r²SCAN": 1.7}}, {"hop": 4, "between_forms": ["I", "D"], "atoms_that_move_A": [["Mo", 2.39]], "Mo_at_the_top": {"height_A": 1.97, "neighbours_A": {"Mo": [2.56, 2.64, 2.66, 2.69, 2.76, 2.98, 3.01]}, "next_atom_beyond_those_A": 3.31, "Voronoi_volume_A3": 19.6, "Bader_charge_e": 0.06}, "top_over_its_two_ends_eV": {"r²SCAN": [0.34, 1.13]}, "top_over_the_lowest_form_eV": {"r²SCAN": 1.77}}, {"hop": 5, "between_forms": ["H", "C"], "atoms_that_move_A": [["Mo", 2.73]], "Mo_at_the_top": {"height_A": 1.1, "neighbours_A": {"Mo": [2.51, 2.52, 2.63, 2.79, 3.0], "Si": [2.63]}, "next_atom_beyond_those_A": 3.39, "Voronoi_volume_A3": 20.0, "Bader_charge_e": 0.12}, "top_over_its_two_ends_eV": {"r²SCAN": [0.64, 1.71]}, "top_over_the_lowest_form_eV": {"r²SCAN": 2.0}}], "lowest_route_along_[1-10]": {"hops_in_a_repeat": 8, "repeat_A": {"[1-10]": 4.46, "[11-3]": 0.0}, "highest_hop": 5, "migration_barrier_eV": {"r²SCAN": 2.0, "PBEsol": 1.99, "RPBE": 1.84}}, "lowest_route_along_[11-3]": {"hops_in_a_repeat": 32, "repeat_A": {"[1-10]": 0.0, "[11-3]": 5.23}, "highest_hop": 4, "migration_barrier_eV": {"r²SCAN": 1.77, "PBEsol": 1.74, "RPBE": 1.62}}}, {"defect": "Si as an interstitial, or on a site beside an interstitial Mo atom", "searched": {"PET-MAD": {"starts": 141, "forms": 78, "paths": 2114}, "r²SCAN": {"forms": 13, "paths": 12, "further_tops_looked_at": 53}}, "forms": [{"form": "A", "Si": {"height_A": 0.73, "neighbours_A": {"Mo": [2.3, 2.33, 2.46, 2.64, 2.64, 2.7, 2.7, 2.71, 2.71]}, "next_atom_beyond_those_A": 3.2, "Voronoi_volume_A3": 13.4, "from_the_nearest_Mo_site_A": 1.77, "Bader_charge_e": -0.4}, "over_the_lowest_form_eV": {"r²SCAN": 0.0}}, {"form": "B", "Si": {"height_A": 0.6, "neighbours_A": {"Mo": [2.29, 2.33, 2.46, 2.66, 2.66, 2.69, 2.69, 2.69, 2.69]}, "next_atom_beyond_those_A": 3.16, "Voronoi_volume_A3": 13.3, "from_the_nearest_Mo_site_A": 1.64, "Bader_charge_e": -0.4}, "over_the_lowest_form_eV": {"r²SCAN": 0.02}}, {"form": "C", "Si": {"height_A": 0.76, "neighbours_A": {"Mo": [2.3, 2.33, 2.46, 2.64, 2.64, 2.69, 2.69, 2.71, 2.72]}, "next_atom_beyond_those_A": 3.11, "Voronoi_volume_A3": 13.3, "from_the_nearest_Mo_site_A": 1.8, "Bader_charge_e": -0.39}, "over_the_lowest_form_eV": {"r²SCAN": 0.02}}, {"form": "D", "Si": {"height_A": 2.09, "neighbours_A": {"Mo": [2.31, 2.33, 2.47, 2.61, 2.61, 2.73, 2.73, 2.73, 2.73]}, "next_atom_beyond_those_A": 3.29, "Voronoi_volume_A3": 13.5, "from_the_nearest_Mo_site_A": 1.25, "Bader_charge_e": -0.41}, "host_atoms_well_off_their_sites": 2, "over_the_lowest_form_eV": {"r²SCAN": 0.27}}, {"form": "E", "Si": {"height_A": 3.34, "neighbours_A": {"Mo": [2.49, 2.51, 2.58, 2.59, 2.63, 2.63, 2.65, 2.71]}, "next_atom_beyond_those_A": 3.14, "Voronoi_volume_A3": 14.5, "from_the_nearest_Mo_site_A": 0.42, "Bader_charge_e": -0.59}, "Mo_atom_farthest_off_a_site": {"height_A": 1.12, "neighbours_A": {"Mo": [2.34, 2.48, 2.53, 2.59, 2.61, 2.76, 2.84, 2.95, 2.97, 2.98]}, "next_atom_beyond_those_A": 3.22, "Voronoi_volume_A3": 14.3, "from_the_nearest_Mo_site_A": 1.59}, "Si_to_that_A": 4.01, "host_atoms_well_off_their_sites": 2, "over_the_lowest_form_eV": {"r²SCAN": 1.55}}, {"form": "F", "Si": {"height_A": 3.0, "neighbours_A": {"Mo": [2.46, 2.47, 2.56, 2.56, 2.56, 2.72, 2.73, 2.98]}, "next_atom_beyond_those_A": 3.09, "Voronoi_volume_A3": 15.1, "from_the_nearest_Mo_site_A": 1.17, "Bader_charge_e": -0.54}, "Mo_atom_farthest_off_a_site": {"height_A": 1.31, "neighbours_A": {"Mo": [2.44, 2.58, 2.6, 2.62, 2.66, 2.67, 2.86, 2.95, 3.01, 3.13, 3.13]}, "next_atom_beyond_those_A": 3.4, "Voronoi_volume_A3": 15.1, "from_the_nearest_Mo_site_A": 1.35}, "Si_to_that_A": 4.14, "host_atoms_well_off_their_sites": 3, "over_the_lowest_form_eV": {"r²SCAN": 1.56}}, {"form": "G", "Si": {"height_A": 3.43, "neighbours_A": {"Mo": [2.51, 2.58, 2.59, 2.66, 2.66, 2.67, 2.68, 2.69, 2.9, 2.99, 3.01]}, "next_atom_beyond_those_A": 3.9, "Voronoi_volume_A3": 14.4, "from_the_nearest_Mo_site_A": 0.3, "Bader_charge_e": -0.6}, "Mo_atom_farthest_off_a_site": {"height_A": 1.73, "neighbours_A": {"Mo": [2.47, 2.51, 2.53, 2.57, 2.67, 2.85, 2.97, 3.01, 3.06]}, "next_atom_beyond_those_A": 3.12, "Voronoi_volume_A3": 15.8, "from_the_nearest_Mo_site_A": 1.35}, "Si_to_that_A": 3.99, "host_atoms_well_off_their_sites": 4, "over_the_lowest_form_eV": {"r²SCAN": 1.99}}], "lowest_form_over_the_lowest_state_of_Si_here_eV": {"r²SCAN": 0.68, "PBEsol": 0.67, "RPBE": 0.58}, "main_hops": [{"hop": 1, "between_forms": ["F", "D"], "atoms_that_move_A": [["Si", 1.72], ["Mo", 1.48], ["Mo", 1.14]], "Si_at_the_top": {"height_A": 2.56, "neighbours_A": {"Mo": [2.34, 2.42, 2.56, 2.59, 2.62, 2.65, 2.79, 2.93]}, "next_atom_beyond_those_A": 3.46, "Voronoi_volume_A3": 15.1, "Bader_charge_e": -0.51}, "top_over_its_two_ends_eV": {"r²SCAN": [0.24, 1.53]}, "top_over_the_lowest_form_eV": {"r²SCAN": 1.8}}, {"hop": 2, "between_forms": ["one that isn't listed", "D"], "atoms_that_move_A": [["Si", 2.9], ["Mo", 0.94]], "Si_at_the_top": {"height_A": 1.49, "neighbours_A": {"Mo": [2.27, 2.34, 2.41, 2.5, 2.53, 2.7]}, "next_atom_beyond_those_A": 3.07, "Voronoi_volume_A3": 14.4, "Bader_charge_e": -0.22}, "top_over_the_lowest_form_eV": {"r²SCAN": 1.88}}, {"hop": 3, "between_forms": ["B", "D"], "atoms_that_move_A": [["Si", 2.69], ["Mo", 1.73], ["Mo", 1.19]], "Si_at_the_top": {"height_A": 0.87, "neighbours_A": {"Mo": [2.33, 2.37, 2.48, 2.56, 2.68, 2.89]}, "next_atom_beyond_those_A": 2.97, "Voronoi_volume_A3": 15.3, "Bader_charge_e": -0.32}, "top_over_its_two_ends_eV": {"r²SCAN": [1.89, 1.64]}, "top_over_the_lowest_form_eV": {"r²SCAN": 1.91}}, {"hop": 4, "between_forms": ["G", "E"], "atoms_that_move_A": [["Mo", 1.47], ["Mo", 1.24]], "Mo_at_the_top": {"height_A": 1.47, "neighbours_A": {"Mo": [2.39, 2.43, 2.63, 2.72, 2.84, 2.86, 2.87, 2.87]}, "next_atom_beyond_those_A": 3.32, "Voronoi_volume_A3": 16.2, "Bader_charge_e": -0.09}, "top_over_its_two_ends_eV": {"r²SCAN": [0.24, 0.67]}, "top_over_the_lowest_form_eV": {"r²SCAN": 2.22}}], "lowest_route_along_[1-10]": {"hops_in_a_repeat": 6, "repeat_A": {"[1-10]": 4.46, "[11-3]": 0.0}, "highest_hop": 4, "migration_barrier_eV": {"r²SCAN": 2.22, "PBEsol": 2.11, "RPBE": 2.06}}, "lowest_route_along_[11-3]": {"hops_in_a_repeat": 6, "repeat_A": {"[1-10]": 0.0, "[11-3]": 5.22}, "highest_hop": 3, "migration_barrier_eV": {"r²SCAN": 1.91, "PBEsol": 1.79, "RPBE": 1.71}}}], "result": {"in the perfect crystal": {"carried_in_r²SCAN_by": "Si in place of Mo, with one Mo vacancy", "activation_energy_eV": {"r²SCAN": 4.24, "PBEsol": 4.07, "RPBE": 3.79}}, "along [1-10]": {"carried_in_r²SCAN_by": "Si as an interstitial, or on a site beside an interstitial Mo atom", "activation_energy_eV": {"r²SCAN": 2.9, "PBEsol": 2.78, "RPBE": 2.64}}, "along [11-3]": {"carried_in_r²SCAN_by": "Si as an interstitial, or on a site beside an interstitial Mo atom", "activation_energy_eV": {"r²SCAN": 2.59, "PBEsol": 2.46, "RPBE": 2.29}}, "segregation_energy_eV_negative_if_bound": {"r²SCAN": -0.68, "PBEsol": -0.51, "RPBE": -0.57}, "easiest_top_over_the_lowest_state_in_the_perfect_crystal_eV": {"r²SCAN": 1.91, "PBEsol": 1.95, "RPBE": 1.72}, "easiest_direction_less_the_perfect_crystal_eV": {"r²SCAN": -1.65, "PBEsol": -1.61, "RPBE": -1.5}, "agreement": "The methods agree on the sign. In r²SCAN, PBEsol and RPBE the activation energy is lower along the boundary. They span 0.15 eV, or 9% of the largest.", "with_the_segregation_energy_counted": {"about": "That difference plus the segregation energy is the change in the activation energy of the flux of Si, while it's dilute and in equilibrium with the perfect crystal. A strongly bound one soon fills its sites, and then gains less.", "easiest_direction_less_the_perfect_crystal_eV": {"r²SCAN": -2.33, "PBEsol": -2.12, "RPBE": -2.07}, "agreement": "The methods agree on the sign. In r²SCAN, PBEsol and RPBE that flux has a lower activation energy along the boundary. They span 0.26 eV, or 11% of the largest."}, "log10_rates": {"about": "The common logarithm of (kT/h) exp(−E/kT), per second, with that activation energy as E. The prefactor is assumed, and entropies and correlation are left out, so it may be off by a few powers of ten.", "at_100_C": {"easiest direction": {"r²SCAN": -22.1, "PBEsol": -20.3, "RPBE": -18.0, "spread": 4.1}, "perfect crystal": {"r²SCAN": -44.4, "PBEsol": -42.1, "RPBE": -38.3, "spread": 6.1}}, "at_400_C": {"easiest direction": {"r²SCAN": -6.2, "PBEsol": -5.3, "RPBE": -4.0, "spread": 2.2}, "perfect crystal": {"r²SCAN": -18.6, "PBEsol": -17.3, "RPBE": -15.2, "spread": 3.4}}}}, "structures": {"of": "Si as an interstitial, or on a site beside an interstitial Mo atom, at the boundary, relaxed in r²SCAN", "cell_A": [[8.9117, 5.225, 0.0], [-8.9117, 5.225, 0.0], [0.0, 0.0, 25.9668]], "boundary_at_z_A": 12.98, "symbols": "Mo Mo Mo Mo Mo Mo Mo Mo Mo Mo Mo Mo Mo Mo Mo Mo Mo Mo Mo Mo Mo Mo Mo Mo Mo Mo Mo Mo Mo Mo Mo Mo Mo Mo Mo Mo Mo Mo Mo Mo Mo Mo Mo Mo Mo Mo Mo Mo Mo Mo Mo Mo Mo Mo Mo Mo Mo Mo Mo Mo Mo Mo Mo Mo Mo Mo Mo Mo Mo Mo Mo Mo Mo Mo Mo Mo Mo Mo Mo Mo Mo Mo Mo Mo Mo Mo Mo Mo Mo Mo Mo Mo Mo Mo Mo Mo Mo Mo Mo Mo Mo Mo Mo Mo Mo Mo Mo Mo Mo Mo Mo Mo Mo Mo Mo Mo Mo Mo Mo Mo Mo Mo Mo Mo Mo Mo Mo Mo Mo Mo Mo Mo Mo Mo Mo Mo Mo Mo Mo Mo Mo Mo Mo Mo Mo Mo Mo Mo Mo Mo Mo Mo Si", "lowest_form_A": [[-4.46, 6.32, 0.65], [-2.23, 10.14, 0.96], [-4.46, 8.68, 1.87], [-4.46, 6.07, 24.1], [-2.23, 7.52, 25.01], [-4.46, 8.94, 25.31], [0.0, 1.1, 0.65], [2.23, 4.91, 0.96], [0.0, 3.46, 1.87], [0.0, 0.85, 24.1], [2.23, 2.3, 25.01], [0.0, 3.71, 25.31], [0.0, 6.32, 0.65], [2.23, 10.14, 0.96], [0.0, 8.68, 1.87], [0.0, 6.07, 24.1], [2.23, 7.52, 25.01], [0.0, 8.94, 25.31], [4.46, 6.32, 0.65], [6.68, 10.14, 0.96], [4.46, 8.68, 1.87], [4.46, 6.07, 24.1], [6.68, 7.52, 25.01], [4.46, 8.94, 25.31], [-2.23, 7.26, 2.44], [-4.45, 5.81, 3.13], [-2.23, 9.62, 3.77], [-4.46, 8.2, 4.47], [-2.22, 6.77, 5.12], [-4.44, 5.33, 5.78], [-2.23, 9.13, 6.47], [-4.44, 7.72, 7.12], [-2.22, 6.27, 7.83], [-4.44, 10.08, 8.48], [-2.22, 8.63, 9.18], [-4.43, 7.25, 9.78], [-2.25, 5.76, 10.55], [-4.45, 9.54, 11.08], [-2.28, 8.08, 12.05], [-4.57, 6.68, 12.31], [-4.43, 9.36, 13.64], [-2.26, 5.55, 14.01], [-4.4, 7.04, 14.88], [-2.2, 8.44, 15.45], [-4.44, 9.88, 16.16], [-2.22, 6.05, 16.8], [-4.44, 7.5, 17.52], [-2.23, 8.91, 18.16], [-4.45, 10.34, 18.83], [-2.22, 6.54, 19.5], [-4.45, 7.97, 20.17], [-2.23, 9.39, 20.85], [-4.45, 5.59, 21.5], [-2.23, 7.02, 22.2], [-4.46, 8.43, 22.83], [-2.23, 9.87, 23.53], [2.23, 2.03, 2.44], [-0.01, 0.58, 3.13], [2.23, 4.4, 3.76], [-0.0, 2.97, 4.47], [2.23, 1.55, 5.09], [-0.01, 0.11, 5.79], [2.23, 3.94, 6.46], [-0.01, 2.5, 7.12], [2.23, 1.09, 7.69], [-0.01, 4.86, 8.48], [2.23, 3.46, 9.14], [-0.02, 2.02, 9.78], [2.23, 0.67, 10.14], [0.0, 4.32, 11.08], [2.23, 2.96, 11.99], [0.12, 1.46, 12.31], [-0.02, 4.14, 13.64], [2.23, 0.48, 14.48], [-0.04, 1.81, 14.88], [2.23, 3.24, 15.48], [-0.0, 4.65, 16.16], [2.23, 0.86, 16.92], [-0.01, 2.27, 17.52], [2.23, 3.7, 18.17], [0.0, 5.11, 18.83], [2.23, 1.32, 19.53], [-0.0, 2.74, 20.18], [2.23, 4.17, 20.86], [-0.0, 0.36, 21.5], [2.23, 1.8, 22.2], [-0.0, 3.2, 22.83], [2.23, 4.64, 23.53], [2.23, 7.25, 2.44], [-0.0, 5.81, 3.14], [2.23, 9.62, 3.76], [0.0, 8.19, 4.48], [2.23, 6.77, 5.12], [-0.0, 5.34, 5.8], [2.23, 9.13, 6.46], [-0.0, 7.7, 7.14], [2.23, 6.28, 7.81], [-0.02, 10.07, 8.43], [2.23, 8.63, 9.13], [0.01, 7.22, 9.81], [2.23, 5.78, 10.56], [-0.0, 9.52, 11.03], [2.23, 7.8, 12.7], [-0.07, 6.65, 12.32], [0.05, 9.38, 13.62], [2.23, 5.51, 14.02], [-0.0, 7.01, 14.86], [2.23, 8.4, 15.52], [-0.02, 9.86, 16.2], [2.23, 6.05, 16.81], [0.0, 7.49, 17.5], [2.23, 8.9, 18.18], [-0.01, 10.34, 18.85], [2.23, 6.54, 19.51], [-0.0, 7.96, 20.17], [2.23, 9.39, 20.86], [-0.0, 5.59, 21.49], [2.23, 7.02, 22.2], [-0.0, 8.43, 22.83], [2.23, 9.87, 23.53], [6.68, 7.25, 2.44], [4.46, 5.81, 3.14], [6.69, 9.62, 3.77], [4.45, 8.19, 4.48], [6.68, 6.77, 5.12], [4.46, 5.34, 5.8], [6.69, 9.13, 6.46], [4.46, 7.7, 7.14], [6.68, 6.27, 7.83], [4.48, 10.07, 8.43], [6.68, 8.63, 9.18], [4.45, 7.22, 9.81], [6.72, 5.76, 10.55], [4.46, 9.52, 11.04], [6.74, 8.07, 12.05], [4.53, 6.65, 12.32], [4.42, 9.38, 13.62], [6.72, 5.55, 14.01], [4.47, 7.01, 14.85], [6.66, 8.43, 15.45], [4.48, 9.86, 16.2], [6.68, 6.06, 16.8], [4.46, 7.49, 17.5], [6.69, 8.91, 18.16], [4.47, 10.33, 18.85], [6.68, 6.54, 19.5], [4.46, 7.96, 20.17], [6.69, 9.39, 20.85], [4.46, 5.59, 21.49], [6.68, 7.02, 22.2], [4.46, 8.43, 22.83], [6.68, 9.87, 23.53], [2.23, -0.23, 12.26]], "top_of_the_easiest_route_A": [[-4.46, 6.32, 0.65], [-2.23, 10.14, 0.96], [-4.46, 8.68, 1.87], [-4.46, 6.07, 24.1], [-2.23, 7.52, 25.01], [-4.46, 8.94, 25.31], [0.0, 1.1, 0.65], [2.23, 4.91, 0.96], [0.0, 3.46, 1.87], [0.0, 0.85, 24.1], [2.23, 2.3, 25.01], [0.0, 3.71, 25.31], [0.0, 6.32, 0.65], [2.23, 10.14, 0.96], [0.0, 8.68, 1.87], [0.0, 6.07, 24.1], [2.23, 7.52, 25.01], [0.0, 8.94, 25.31], [4.46, 6.32, 0.65], [6.68, 10.14, 0.96], [4.46, 8.68, 1.87], [4.46, 6.07, 24.1], [6.68, 7.52, 25.01], [4.46, 8.94, 25.31], [-2.23, 7.23, 2.44], [-4.45, 5.79, 3.14], [-2.22, 9.59, 3.77], [-4.46, 8.16, 4.47], [-2.22, 6.72, 5.12], [-4.45, 5.29, 5.8], [-2.23, 9.08, 6.46], [-4.45, 7.64, 7.14], [-2.23, 6.2, 7.82], [-4.45, 10.03, 8.43], [-2.22, 8.55, 9.13], [-4.42, 7.14, 9.77], [-2.25, 5.67, 10.65], [-4.3, 9.48, 10.97], [-2.19, 8.0, 12.55], [-4.64, 6.84, 12.32], [-4.32, 9.49, 13.65], [-2.25, 5.7, 14.04], [-4.45, 7.12, 14.86], [-2.22, 8.49, 15.5], [-4.46, 9.96, 16.21], [-2.23, 6.13, 16.81], [-4.46, 7.56, 17.5], [-2.23, 8.97, 18.17], [-4.45, 10.4, 18.85], [-2.24, 6.6, 19.51], [-4.47, 8.01, 20.17], [-2.23, 9.43, 20.86], [-4.46, 5.62, 21.49], [-2.23, 7.05, 22.2], [-4.46, 8.44, 22.83], [-2.23, 9.88, 23.53], [2.23, 2.01, 2.44], [0.0, 0.56, 3.14], [2.23, 4.37, 3.77], [0.0, 2.93, 4.48], [2.23, 1.5, 5.12], [0.01, 0.07, 5.79], [2.24, 3.85, 6.48], [0.02, 2.42, 7.14], [2.24, 0.98, 7.82], [0.0, 4.79, 8.46], [2.26, 3.34, 9.22], [0.01, 1.88, 9.76], [2.19, 0.33, 10.52], [-0.02, 4.17, 11.01], [2.39, 4.44, 12.29], [-0.37, 1.26, 12.31], [-0.05, 4.2, 13.59], [2.17, 0.44, 14.09], [-0.02, 1.87, 14.84], [2.23, 3.31, 15.44], [-0.01, 4.73, 16.17], [2.22, 0.93, 16.81], [-0.0, 2.34, 17.49], [2.22, 3.75, 18.15], [-0.01, 5.17, 18.84], [2.22, 1.37, 19.5], [-0.0, 2.79, 20.17], [2.22, 4.21, 20.85], [-0.0, 0.4, 21.49], [2.22, 1.82, 22.2], [-0.0, 3.22, 22.83], [2.23, 4.66, 23.52], [2.23, 7.23, 2.44], [0.0, 5.79, 3.14], [2.23, 9.6, 3.77], [0.0, 8.16, 4.47], [2.24, 6.73, 5.12], [-0.0, 5.28, 5.79], [2.24, 9.09, 6.46], [0.0, 7.65, 7.12], [2.23, 6.22, 7.75], [-0.01, 10.0, 8.44], [2.24, 8.58, 9.14], [-0.05, 7.13, 9.78], [2.25, 5.89, 10.29], [-0.02, 9.39, 11.0], [2.23, 8.1, 12.62], [0.12, 6.62, 12.3], [-0.02, 9.4, 13.59], [2.24, 5.82, 14.35], [-0.03, 7.11, 14.85], [2.23, 8.57, 15.5], [-0.02, 9.95, 16.18], [2.22, 6.16, 16.89], [-0.0, 7.56, 17.51], [2.23, 9.0, 18.17], [-0.0, 10.4, 18.84], [2.22, 6.59, 19.52], [-0.0, 8.01, 20.17], [2.22, 9.44, 20.85], [-0.01, 5.62, 21.5], [2.23, 7.05, 22.2], [-0.0, 8.45, 22.83], [2.23, 9.89, 23.52], [6.68, 7.23, 2.44], [4.46, 5.79, 3.14], [6.69, 9.59, 3.77], [4.46, 8.16, 4.47], [6.7, 6.73, 5.13], [4.47, 5.29, 5.78], [6.69, 9.09, 6.47], [4.48, 7.66, 7.13], [6.7, 6.21, 7.8], [4.47, 10.02, 8.47], [6.71, 8.58, 9.18], [4.51, 7.19, 9.77], [6.67, 5.7, 10.5], [4.46, 9.52, 11.03], [6.58, 8.11, 12.58], [4.39, 6.7, 12.31], [4.43, 9.53, 13.56], [6.65, 5.68, 14.17], [4.47, 7.16, 14.85], [6.66, 8.53, 15.47], [4.46, 9.97, 16.15], [6.68, 6.14, 16.83], [4.46, 7.58, 17.51], [6.68, 8.98, 18.16], [4.45, 10.4, 18.83], [6.68, 6.6, 19.51], [4.45, 8.01, 20.17], [6.68, 9.43, 20.85], [4.45, 5.62, 21.5], [6.68, 7.05, 22.2], [4.45, 8.45, 22.83], [6.68, 9.88, 23.53], [1.79, 2.2, 12.11]]}, "run_times": ["search for forms and paths on the learned potential PET-MAD, 47 runs (127 to 153 atoms): 2 to 3,195 s each on 8 vCPUs (AMD EPYC, AMD EPYC 9755, Intel Xeon).", "search for forms and paths on the learned potential PET-MAD, 4 runs (151 to 153 atoms): 37 to 4,630 s each on 16 vCPUs (AMD EPYC, AMD EPYC 9755, Intel Xeon).", "force constants on the learned potential PET-MAD, from which DFT's optimiser starts, 32 runs (151 to 153 atoms): 31 to 221 s each on 8 vCPUs (AMD EPYC, AMD EPYC 9755, Intel Xeon).", "r²SCAN relaxations of forms, paths and saddles in the DFT code, 48 runs (151 to 153 atoms): 16 to 186 s each on one H100.", "r²SCAN single point, with a search for lower electronic states, in the DFT code, 31 runs (127 to 153 atoms): 33 to 58 s each on one H100.", "PBEsol stresses of the perfect crystal, for its lattice, in the DFT code (1 atoms): 5 s on 16 vCPUs (AMD EPYC).", "PBEsol single point, with a search for lower electronic states, in the DFT code, 12 runs (127 to 153 atoms): 20 to 29 s each on one H100.", "RPBE stresses of the perfect crystal, for its lattice, in the DFT code (1 atoms): 4 s on 16 vCPUs (AMD EPYC).", "RPBE single point, with a search for lower electronic states, in the DFT code, 12 runs (127 to 153 atoms): 15 to 40 s each on one H100.", "r²SCAN single point, with a search for lower electronic states, in the DFT code (152 atoms): 46 s on one H200.", "PBEsol single point, with a search for lower electronic states, in the DFT code (152 atoms): 27 s on one H200.", "RPBE single point, with a search for lower electronic states, in the DFT code (152 atoms): 24 s on one H200.", "r²SCAN relaxations of forms, paths and saddles in the DFT code, 5 runs (127 to 128 atoms): 366 to 999 s each on 8 vCPUs (AMD EPYC, Intel Xeon).", "r²SCAN single point, with a search for lower electronic states, in the DFT code (128 atoms): 265 s on 16 vCPUs (AMD EPYC).", "PBEsol single point, with a search for lower electronic states, in the DFT code (128 atoms): 143 s on 16 vCPUs (AMD EPYC).", "RPBE single point, with a search for lower electronic states, in the DFT code (128 atoms): 108 s on 16 vCPUs (AMD EPYC)."]}